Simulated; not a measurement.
{"series": "Wet etching by H₂F₃⁻, with 3 further water molecules: Ge(GeH₃)–GeH₃, with H or OH on the centre", "what_changes": "the number of OH groups on the centre", "about": "These values are gathered from the members' own records, and the series may have further members that aren't given here. A pair of members is compared in the methods that have both. The methods disagree on it if two put it in opposite orders, each by more than any stated margin, and it's otherwise too close to tell if one is within that margin. Signs are counted likewise. A percentage is null where the mean size is within the margin. Agreement between methods doesn't show that they're right.", "quantities": [{"quantity": "the free-energy barrier at 25 °C, in kJ/mol, as the largest rise from the separate reactants, their complex or an intermediate", "methods_and_checks": ["Each cluster is a free molecule, whose name gives the bond that breaks after a dash, or as atoms 1 and 2 of its SMILES, and one step's rate isn't a film's etch rate. The functionals' values are def2-TZVPD single points by PySCF 2.15.1, in SMD water unless another continuum is named, on B3LYP-D4's structures, which a learned potential proposed, and with B3LYP-D4's vibrations. Any CCSD(T) is Psi4 1.11's DLPNO, with MP2's correction to the basis limit and ωB97M-V's solvation. The separate reactants are the cluster alone, and the etchant with its waters, each at 1 mol/L but for water, which is pure. Every method's barrier is along the path whose top is the lowest found by ωB97M-V, though it may start from a minimum beside that path, and every method's highest free energy is on that same path, which needn't be the lowest by the other methods. These calculations missed their check against measurements. ωB97M-V's barriers are 13 kJ/mol (17%) off on average for molecules in water, and order 49 of 53 clearly different pairs rightly, but its differences are about as far off as the measured ones are large. Against films' etch rates it's 27 kJ/mol (30%) off for Si, Ge and their compounds, and 44 (54%) too low for metals' oxides. It orders only 24 of 35 clear pairs of films rightly, and wrongly makes nitride faster than silica in dilute HF, and Ge slower than Si in H₂O₂."], "members": [{"member": "GeH₂(GeH₃)–GeH₃", "note": "Direct.", "ωB97M-V": 147.8, "PBE0-D3(BJ)": 155.6, "r²SCAN-D4": 141.4, "LC-ωPBE-D3(BJ)": 162.9, "ωB97M-V in C-PCM": 167.5}, {"member": "Ge(GeH₃)(OH)₂–GeH₃", "note": "Associative.", "ωB97M-V": 118.8, "PBE0-D3(BJ)": 118.0, "r²SCAN-D4": 108.3, "LC-ωPBE-D3(BJ)": 138.8, "ωB97M-V in C-PCM": 117.7}], "agreement": {"margin": 4.0, "all methods": {"on_each_member's_sign": {"agree": 2, "disagree": 0}, "on_each_pair's_order": {"agree": 1, "disagree": 0}}, "PBE0-D3(BJ) against ωB97M-V": {"on_each_member's_sign": {"agree": 2, "disagree": 0}, "on_each_pair's_order": {"agree": 1, "disagree": 0}, "mean_difference": 3.5, "mean_absolute_difference_as_percent_of_the_mean_size": 3.2, "mean_absolute_difference_in_changes_between_members_as_percent_of_their_mean_size": 29.7}, "r²SCAN-D4 against ωB97M-V": {"on_each_member's_sign": {"agree": 2, "disagree": 0}, "on_each_pair's_order": {"agree": 1, "disagree": 0}, "mean_difference": -8.45, "mean_absolute_difference_as_percent_of_the_mean_size": 6.3, "mean_absolute_difference_in_changes_between_members_as_percent_of_their_mean_size": 14.1}, "LC-ωPBE-D3(BJ) against ωB97M-V": {"on_each_member's_sign": {"agree": 2, "disagree": 0}, "on_each_pair's_order": {"agree": 1, "disagree": 0}, "mean_difference": 17.6, "mean_absolute_difference_as_percent_of_the_mean_size": 13.2, "mean_absolute_difference_in_changes_between_members_as_percent_of_their_mean_size": 16.9}, "ωB97M-V in C-PCM against ωB97M-V": {"on_each_member's_sign": {"agree": 2, "disagree": 0}, "on_each_pair's_order": {"agree": 1, "disagree": 0}, "mean_difference": 9.3, "mean_absolute_difference_as_percent_of_the_mean_size": 7.8, "mean_absolute_difference_in_changes_between_members_as_percent_of_their_mean_size": 71.7}}}, {"quantity": "the path's highest free energy above the separate reactants at 25 °C, in kJ/mol", "methods_and_checks": ["Each cluster is a free molecule, whose name gives the bond that breaks after a dash, or as atoms 1 and 2 of its SMILES, and one step's rate isn't a film's etch rate. The functionals' values are def2-TZVPD single points by PySCF 2.15.1, in SMD water unless another continuum is named, on B3LYP-D4's structures, which a learned potential proposed, and with B3LYP-D4's vibrations. Any CCSD(T) is Psi4 1.11's DLPNO, with MP2's correction to the basis limit and ωB97M-V's solvation. The separate reactants are the cluster alone, and the etchant with its waters, each at 1 mol/L but for water, which is pure. Every method's barrier is along the path whose top is the lowest found by ωB97M-V, though it may start from a minimum beside that path, and every method's highest free energy is on that same path, which needn't be the lowest by the other methods. These calculations missed their check against measurements. ωB97M-V's barriers are 13 kJ/mol (17%) off on average for molecules in water, and order 49 of 53 clearly different pairs rightly, but its differences are about as far off as the measured ones are large. Against films' etch rates it's 27 kJ/mol (30%) off for Si, Ge and their compounds, and 44 (54%) too low for metals' oxides. It orders only 24 of 35 clear pairs of films rightly, and wrongly makes nitride faster than silica in dilute HF, and Ge slower than Si in H₂O₂."], "members": [{"member": "GeH₂(GeH₃)–GeH₃", "ωB97M-V": 147.8, "PBE0-D3(BJ)": 155.6, "r²SCAN-D4": 141.4, "LC-ωPBE-D3(BJ)": 162.9, "ωB97M-V in C-PCM": 167.5}, {"member": "Ge(GeH₃)(OH)₂–GeH₃", "ωB97M-V": 118.8, "PBE0-D3(BJ)": 118.0, "r²SCAN-D4": 108.3, "LC-ωPBE-D3(BJ)": 138.8, "ωB97M-V in C-PCM": 117.7}], "agreement": {"margin": 4.0, "all methods": {"on_each_member's_sign": {"agree": 2, "disagree": 0}, "on_each_pair's_order": {"agree": 1, "disagree": 0}}, "PBE0-D3(BJ) against ωB97M-V": {"on_each_member's_sign": {"agree": 2, "disagree": 0}, "on_each_pair's_order": {"agree": 1, "disagree": 0}, "mean_difference": 3.5, "mean_absolute_difference_as_percent_of_the_mean_size": 3.2, "mean_absolute_difference_in_changes_between_members_as_percent_of_their_mean_size": 29.7}, "r²SCAN-D4 against ωB97M-V": {"on_each_member's_sign": {"agree": 2, "disagree": 0}, "on_each_pair's_order": {"agree": 1, "disagree": 0}, "mean_difference": -8.45, "mean_absolute_difference_as_percent_of_the_mean_size": 6.3, "mean_absolute_difference_in_changes_between_members_as_percent_of_their_mean_size": 14.1}, "LC-ωPBE-D3(BJ) against ωB97M-V": {"on_each_member's_sign": {"agree": 2, "disagree": 0}, "on_each_pair's_order": {"agree": 1, "disagree": 0}, "mean_difference": 17.6, "mean_absolute_difference_as_percent_of_the_mean_size": 13.2, "mean_absolute_difference_in_changes_between_members_as_percent_of_their_mean_size": 16.9}, "ωB97M-V in C-PCM against ωB97M-V": {"on_each_member's_sign": {"agree": 2, "disagree": 0}, "on_each_pair's_order": {"agree": 1, "disagree": 0}, "mean_difference": 9.3, "mean_absolute_difference_as_percent_of_the_mean_size": 7.8, "mean_absolute_difference_in_changes_between_members_as_percent_of_their_mean_size": 71.7}}}]}